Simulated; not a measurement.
{"material": "R-3 TiNb₃O₆(11-20) on C2/c BiO₂(001)", "family": "junctions of semiconductors and insulators", "design": {"substrate": "BiO2", "film": "TiNb3O6", "fit": 1}, "method": "One abrupt interface between two stoichiometric slabs in vacuum, at 0 K, with the film strained to the substrate. Indices are on the axes of each space group's standard setting. Each crystal was relaxed beforehand in r²SCAN+rVV10 in VASP. The learned potential PET-MAD ranked its faces and endings, and with D3 chose the arrangement, and but for magnetic metals and some other magnets set the film's thinning and inner displacements and each slab's far face, which DFT holds as they are. r²SCAN+rVV10 in our DFT code (PAW, 480 eV, dipole correction) relaxed up to 6 Å on each side of the interface, and the same atoms of each slab alone, for up to three pairs of endings. The values are those of the pair with the highest work of separation less the cost of its two cuts, which is the potential's less what the bare slabs gain in DFT. Band edges are those of the unstrained bulk crystals in HSE06, plus any spin–orbit shift from r²SCAN in VASP, lined up by the atoms' potentials in each slab's middle, and followed to the interface along any field there.", "check_against_measurements": {"summary": "The valence offsets were compared with published measurements on 103 pairs, whatever face was measured, and the conduction offsets on 40, many of them derived from measured gaps. They were 0.91 and 0.93 eV off (root mean square). Half of the valence offsets were within 0.38 eV, but 19 missed by over 1 eV, and the worst by 3.9 eV. Sorted afterwards, those with a face that is said to be made neutral by a partly filled plane, or with a warning of a field, did no better than predicting no change, and those with a gap of over 6 eV were about 1.2 eV off. The work and the dipole are unchecked. About a fifth of the library was added after this comparison: most of its magnets, ordered alloys and semimetals, every crystal of over 24 atoms, and those with Pr, Nd or a noble gas.", "properties": {"valence offset": {"bar": "missed, with a mean error in a change of 0.92 eV, against a bar of 0.35 and 1.76 for predicting no change", "least_change_taken_as_resolved": "0.95 eV"}, "conduction offset": {"bar": "missed, with a mean error in a change of 0.70 eV, against a bar of 0.35 and 1.42 for predicting no change", "least_change_taken_as_resolved": "0.95 eV"}}}, "known_limit": "Our DFT code often warns that a k-mesh, which is shifted off Γ, lacks the crystal's symmetry. For 107 bulk crystals with that warning, the HSE06 gaps were within 0.1 eV of VASP's. Its effect on the slabs is untested.", "warnings": ["Nothing tests how far the two crystals would react in time, or whether this interface could be grown. Other faces, endings or oxygen contents can give very different values."], "caution": "Some of these results are doubtful; see the notes after them.", "substrate": {"formula": "BiO2", "space_group": "C2/c", "lattice_lengths_A": [12.357, 5.165, 5.562], "face": "(001)", "cells_in_the_ending": 2, "outer_planes_before_relaxing": "O, BiO₂ at 0.8 Å, O at 1.5 Å, Bi₂ at 2.1 Å", "on_the_relaxed_bare_face": "each element's outermost atom lies at a depth of 0.0 Å for O and 0.1 Å for Bi", "hse06_gap_eV": 2.31, "r2scan_rvv10_gap_without_spin_orbit_coupling_eV": 1.63, "spin_orbit_coupling_included": true, "bare_ionisation_energy_eV": 7.23, "bare_electron_affinity_eV": 4.92}, "film": {"formula": "TiNb3O6", "space_group": "R-3", "lattice_lengths_A": [7.904, 7.904, 14.392], "face": "(11-20)", "cells_in_the_ending": 1, "outer_planes_before_relaxing": "O, O at 0.3 Å, NbO at 1.1 Å, Nb₂O at 1.9 Å (the cut goes through a plane of NbO₃, and leaves it partly filled, with O)", "on_the_relaxed_bare_face": "each element's outermost atom lies at a depth of 0.0 Å for O, 0.9 Å for Nb and 2.7 Å for Ti", "note": "The lattice lengths are the unstrained crystal's, and the bare levels the strained film's.", "hse06_gap_eV": 1.35, "r2scan_rvv10_gap_without_spin_orbit_coupling_eV": 0.72, "spin_orbit_coupling_included": true, "bare_ionisation_energy_eV": 5.56, "bare_electron_affinity_eV": 4.22}, "fit": "1 cell of TiNb₃O₆(11-20) on 2 of BiO₂(001), with [1-10-1] along [1-10], in 63.8 Å² and 216 atoms; the film is strained by +1.2% and −4.0% in the plane and +1.8% along its normal", "values": {"valence_offset_eV": 1.57, "conduction_offset_eV": 0.61, "work_of_separation_J_per_m2": 2.47, "shortest_distance_across_A": 1.68, "interface_dipole_eV": -0.1, "alignment": "staggered (type II), with the lower conduction edge in BiO₂ and the higher valence edge in TiNb₃O₆"}, "standard_errors": {"work_of_separation_J_per_m2": 0.03, "valence_offset_eV": 0.28, "conduction_offset_eV": 0.28, "interface_dipole_eV": 0.05, "shortest_distance_across_A": 0.01}, "definitions": {"valence_offset_eV": "The film's valence edge less the substrate's.", "conduction_offset_eV": "The film's conduction edge less the substrate's.", "work_of_separation_J_per_m2": "The energy to part the interface into two relaxed slabs, with the film still strained.", "shortest_distance_across_A": "The shortest distance between an atom of the substrate and one of the film.", "interface_dipole_eV": "How far joining raises the film's levels against the substrate's, from where a common vacuum level puts them.", "standard_errors": "Rough allowances for tied endings, a field in a slab, charge in r²SCAN's bands or a semimetal's gap on the k-mesh. They aren't statistical, and leave out the method's own error."}, "search": ["the learned potential PET-MAD, with D3's dispersion, relaxed 32 placings of 2 pairs of endings, and has a work of separation of 2.55 J/m² for this one", "BiO₂(001) is made neutral by a partly filled outer plane, and ends, before relaxing and in 2 cells of its face, in O, BiO₂ at 0.8 Å, O at 1.5 Å, Bi₂ at 2.1 Å", "TiNb₃O₆ ends, before relaxing and in one cell of its face, in O, O at 0.3 Å, NbO at 1.1 Å, Nb₂O at 1.9 Å (the cut goes through a plane of NbO₃, and leaves it partly filled, with O)"], "other_endings": ["in the same DFT with BiO₂ ending in BiO₂, O₂ at 0.8 Å, Bi₂ at 1.3 Å, O₂ at 1.9 Å, which ranks 0.08 J/m² behind: valence offset +2.12 eV, conduction offset +1.16 eV, dipole −0.14 eV and work of separation 2.52 J/m², with a bare ionisation energy of 7.82 eV for BiO₂ and Ti–O nearest across (its joined cell's furthest atom, of O, moved 2.86 Å; less sure, for a field in a slab, charge in r²SCAN's own bands, a rearranged joined cell, a rearranged bare slab and the start of a reaction or of mixing)", "another pair of endings ties with the first, in this ranking or in the potential's alone, so its values could have come first"], "bonding": "shortest distance across 1.68 Å (Ti–O, the film's atom first); contacts within 1.17 times their covalent radii and 0.7 Å of both atoms' shortest: Ti–O 1.6 per nm² at 1.68 Å, Nb–O 3.1 per nm² at 1.78–1.83 Å", "structure": {"cell_A": [[2.583, 6.178, 0.0], [-7.748, 6.178, 0.0], [0.0, 0.0, 61.44]], "symbols": "O Bi O O O Bi Bi O O O O Bi Bi O O O O Bi Bi O O O O Bi Bi O O O O Bi Bi O O O O Bi Bi O O O O Bi Bi O O O O Bi Bi O O O O Bi Bi O O O O Bi Bi O O O O Bi Bi O O O O Bi Bi O O O O Bi Bi O O O O Bi Bi O O O O Bi Bi O O O Bi O O O Nb O Nb O Nb O O Ti Ti O O Nb O Nb O O O Nb Nb O O O Nb O Nb O O Ti Ti O O Nb O Nb O O O Nb Nb O O O Nb O Nb O O Ti Ti O O Nb O Nb O O O Nb Nb O O O Nb O Nb O O Ti Ti O O Nb O Nb O O O Nb Nb O O O Nb O Nb O O Ti Ti O O Nb O Nb O O O Nb Nb O O O Nb O Nb O O Ti Ti O O Nb O Nb O Nb O O", "substrate_atoms": 96, "positions_from_the_learned_potential_A": [[-1.82, 5.27, 6.6], [-3.67, 3.79, 7.45], [-4.88, 5.43, 7.54], [-1.39, 6.43, 7.06], [-2.41, 8.67, 8.6], [-1.57, 6.69, 9.36], [-6.25, 6.13, 8.92], [-2.6, 4.23, 9.24], [-4.95, 10.47, 9.08], [0.47, 7.39, 9.81], [-4.5, 7.22, 10.04], [-1.3, 3.05, 10.44], [-3.83, 9.19, 10.21], [-5.41, 4.88, 10.47], [-0.21, 4.82, 10.26], [-2.21, 8.13, 11.18], [0.3, 1.85, 11.1], [-3.94, 5.74, 11.77], [1.23, 5.64, 11.63], [-2.3, 3.38, 12.2], [-4.94, 9.53, 12.02], [-0.46, 6.48, 12.72], [-5.62, 6.48, 12.83], [-1.3, 8.38, 13.06], [-6.46, 8.38, 13.0], [-4.74, 4.09, 13.12], [0.41, 4.11, 13.05], [-2.92, 7.22, 13.77], [-0.33, 1.05, 13.77], [-1.22, 4.86, 14.32], [-3.8, 11.04, 14.32], [-2.92, 2.49, 14.87], [-5.5, 8.67, 14.87], [0.44, 5.61, 15.52], [-4.73, 5.61, 15.52], [-1.29, 1.33, 15.64], [-3.87, 7.51, 15.64], [-3.02, 9.4, 15.75], [-0.44, 3.22, 15.75], [-2.25, 6.34, 16.41], [-7.41, 6.34, 16.41], [-3.95, 3.97, 16.96], [1.22, 3.97, 16.96], [0.33, 7.79, 17.5], [-4.83, 7.79, 17.5], [-0.44, 4.73, 18.16], [-5.6, 4.73, 18.16], [-1.29, 6.62, 18.28], [-6.46, 6.62, 18.28], [-2.14, 8.52, 18.39], [0.44, 2.34, 18.39], [-2.92, 5.46, 19.05], [2.25, 5.46, 19.05], [-1.22, 3.09, 19.59], [-3.8, 9.27, 19.59], [-0.33, 6.9, 20.14], [-5.5, 6.9, 20.14], [0.44, 3.84, 20.8], [-4.73, 3.84, 20.8], [1.29, 5.74, 20.91], [-3.87, 5.74, 20.91], [-3.02, 7.63, 21.03], [-0.44, 1.46, 21.03], [-2.25, 4.57, 21.69], [-4.83, 10.75, 21.69], [-1.36, 8.39, 22.23], [-6.53, 8.39, 22.23], [0.33, 6.02, 22.78], [-4.83, 6.02, 22.78], [-0.3, 3.06, 23.64], [-3.03, 9.13, 23.42], [-1.29, 4.89, 23.54], [-3.87, 11.01, 23.53], [-2.21, 6.76, 23.6], [-7.37, 6.68, 23.51], [-2.94, 3.81, 24.33], [-5.37, 9.92, 24.52], [-1.0, 1.24, 25.0], [-3.87, 7.49, 24.7], [-0.43, 5.55, 25.45], [-5.47, 5.09, 25.44], [-6.75, 7.91, 25.77], [-2.29, 8.25, 26.02], [1.3, 3.89, 26.35], [-3.8, 3.9, 26.25], [-3.16, 5.89, 26.47], [2.27, 5.84, 26.65], [-2.41, 2.46, 26.86], [-4.91, 8.87, 27.49], [-1.23, 6.73, 27.07], [-6.1, 6.51, 27.18], [-4.78, 4.14, 28.09], [0.21, 1.38, 28.78], [-2.78, 7.92, 29.75], [-3.94, 9.64, 29.11], [-5.27, 8.2, 30.65], [-4.24, 5.41, 54.84], [-5.48, 7.99, 54.58], [-5.79, 6.18, 53.95], [-2.46, 7.68, 53.7], [-3.19, 5.74, 53.25], [-3.92, 10.46, 53.2], [-4.35, 8.32, 53.05], [0.11, 0.41, 52.85], [-3.47, 3.79, 52.6], [-5.48, 11.1, 52.02], [-1.43, 8.22, 52.15], [-5.92, 9.22, 52.0], [-1.9, 6.24, 51.62], [-5.1, 4.7, 51.61], [-3.0, 8.72, 51.27], [-6.31, 7.29, 51.36], [0.84, 5.44, 50.95], [-4.27, 11.46, 50.64], [-0.27, 8.06, 50.66], [-3.71, 6.82, 50.64], [-0.68, 6.17, 49.83], [-4.07, 4.92, 49.87], [-0.05, 1.58, 49.77], [-5.25, 7.57, 49.56], [1.94, 5.78, 49.14], [-1.38, 4.34, 49.14], [-1.8, 2.18, 48.93], [-2.46, 6.76, 48.81], [1.57, 3.85, 48.59], [-3.16, 4.85, 48.23], [-6.41, 8.2, 48.22], [-3.39, 3.03, 47.86], [-7.12, 6.28, 47.63], [-0.02, 4.7, 47.53], [-0.44, 2.52, 47.3], [-1.16, 7.28, 47.28], [-4.34, 5.45, 46.92], [-1.77, 5.3, 46.68], [-5.47, 8.13, 46.6], [1.46, 6.86, 46.59], [-5.86, 6.19, 45.83], [1.06, 4.93, 45.82], [-2.63, 7.76, 45.74], [-0.07, 7.59, 45.5], [-3.23, 5.78, 45.15], [-3.97, 10.53, 45.12], [-4.38, 8.36, 44.9], [0.13, 0.6, 44.79], [-3.6, 3.85, 44.57], [2.0, 4.85, 44.2], [-1.24, 8.2, 44.2], [-5.98, 9.21, 43.84], [-1.95, 6.28, 43.61], [-5.19, 4.7, 43.5], [-3.02, 8.7, 43.28], [-6.33, 7.28, 43.25], [0.83, 5.45, 42.89], [-4.36, 11.48, 42.66], [-0.3, 8.13, 42.58], [-3.71, 6.86, 42.57], [-0.69, 6.19, 41.8], [-4.1, 4.93, 41.8], [-0.05, 1.58, 41.72], [-5.23, 7.59, 41.48], [1.93, 5.78, 41.13], [-1.38, 4.35, 41.1], [-1.8, 2.18, 40.87], [-2.46, 6.78, 40.76], [1.57, 3.85, 40.54], [-3.16, 4.85, 40.18], [-6.41, 8.2, 40.17], [-3.39, 3.03, 39.81], [-7.12, 6.28, 39.59], [-0.02, 4.7, 39.48], [-0.44, 2.52, 39.26], [-1.16, 7.28, 39.23], [-4.34, 5.45, 38.87], [-1.77, 5.3, 38.64], [-5.47, 8.13, 38.56], [1.46, 6.86, 38.55], [-5.86, 6.19, 37.78], [1.06, 4.93, 37.78], [-2.63, 7.76, 37.7], [-0.07, 7.59, 37.45], [-3.23, 5.78, 37.1], [-3.97, 10.53, 37.07], [-4.38, 8.36, 36.85], [0.13, 0.6, 36.74], [-3.6, 3.85, 36.52], [2.0, 4.85, 36.16], [-1.24, 8.2, 36.15], [-5.98, 9.21, 35.8], [-1.95, 6.3, 35.56], [-5.18, 4.7, 35.45], [-3.02, 8.72, 35.23], [-6.35, 7.29, 35.2], [0.82, 5.5, 34.88], [-4.36, 11.47, 34.62], [-0.35, 8.17, 34.51], [-3.71, 6.89, 34.53], [-0.66, 6.24, 33.74], [-4.1, 4.99, 33.71], [-0.14, 1.55, 33.79], [-5.26, 7.58, 33.46], [1.91, 5.79, 33.09], [-1.37, 4.34, 33.15], [-1.78, 2.17, 32.89], [-2.46, 6.82, 32.69], [1.52, 3.89, 32.47], [-2.92, 4.8, 32.24], [-6.27, 8.15, 31.96], [-3.46, 3.05, 31.76], [-7.23, 6.38, 31.52], [0.03, 4.67, 31.33], [-0.46, 2.6, 31.24], [-1.5, 7.47, 30.96], [-1.81, 5.37, 30.72], [-0.8, 0.85, 30.12], [1.14, 5.16, 29.89], [-0.04, 7.53, 29.76]], "relaxed_positions_A": [[-1.82, 5.27, 6.6], [-3.67, 3.79, 7.45], [-4.88, 5.43, 7.54], [-1.39, 6.43, 7.06], [-2.41, 8.67, 8.6], [-1.57, 6.69, 9.36], [-6.25, 6.13, 8.92], [-2.6, 4.23, 9.24], [-4.95, 10.47, 9.08], [0.47, 7.39, 9.81], [-4.5, 7.22, 10.04], [-1.3, 3.05, 10.44], [-3.83, 9.19, 10.21], [-5.41, 4.88, 10.47], [-0.21, 4.82, 10.26], [-2.21, 8.13, 11.18], [0.3, 1.85, 11.1], [-3.94, 5.74, 11.77], [1.23, 5.64, 11.63], [-2.3, 3.38, 12.2], [-4.94, 9.53, 12.02], [-0.46, 6.48, 12.72], [-5.62, 6.48, 12.83], [-1.3, 8.38, 13.06], [-6.46, 8.38, 13.0], [-4.74, 4.09, 13.12], [0.41, 4.11, 13.05], [-2.92, 7.22, 13.77], [-0.33, 1.05, 13.77], [-1.22, 4.86, 14.32], [-3.8, 11.04, 14.32], [-2.92, 2.49, 14.87], [-5.5, 8.67, 14.87], [0.44, 5.61, 15.52], [-4.73, 5.61, 15.52], [-1.29, 1.33, 15.64], [-3.87, 7.51, 15.64], [-3.02, 9.4, 15.75], [-0.44, 3.22, 15.75], [-2.25, 6.34, 16.41], [-7.41, 6.34, 16.41], [-3.95, 3.97, 16.96], [1.22, 3.97, 16.96], [0.33, 7.79, 17.5], [-4.83, 7.79, 17.5], [-0.44, 4.73, 18.16], [-5.6, 4.73, 18.16], [-1.29, 6.62, 18.28], [-6.46, 6.62, 18.28], [-2.14, 8.52, 18.39], [0.44, 2.34, 18.39], [-2.92, 5.46, 19.05], [2.25, 5.46, 19.05], [-1.22, 3.09, 19.59], [-3.8, 9.27, 19.59], [-0.33, 6.9, 20.14], [-5.5, 6.9, 20.14], [0.44, 3.84, 20.8], [-4.73, 3.84, 20.8], [1.29, 5.74, 20.91], [-3.87, 5.74, 20.91], [-3.02, 7.63, 21.03], [-0.44, 1.46, 21.03], [-2.25, 4.57, 21.69], [-4.83, 10.75, 21.69], [-1.36, 8.39, 22.23], [-6.53, 8.39, 22.23], [0.33, 6.02, 22.78], [-4.83, 6.02, 22.78], [-0.3, 3.08, 23.58], [-3.04, 9.13, 23.38], [-1.29, 4.9, 23.55], [-3.88, 11.02, 23.55], [-2.21, 6.77, 23.59], [-7.36, 6.69, 23.51], [-2.91, 3.79, 24.33], [-5.36, 9.9, 24.52], [-0.99, 1.28, 25.0], [-3.87, 7.5, 24.7], [-0.44, 5.57, 25.43], [-5.43, 5.12, 25.37], [-6.79, 7.98, 25.78], [-2.31, 8.28, 26.0], [1.31, 3.93, 26.36], [-3.81, 3.93, 26.25], [-3.14, 5.91, 26.43], [2.33, 5.86, 26.52], [-2.43, 2.49, 26.88], [-4.94, 8.9, 27.51], [-1.23, 6.78, 27.07], [-6.08, 6.58, 27.2], [-4.87, 4.23, 28.02], [0.26, 1.18, 28.77], [-2.77, 7.98, 29.68], [-3.99, 9.67, 29.14], [-5.27, 8.26, 30.59], [-4.24, 5.38, 54.79], [-5.48, 7.97, 54.53], [-5.8, 6.15, 53.9], [-2.47, 7.65, 53.65], [-3.2, 5.71, 53.21], [-3.92, 10.43, 53.16], [-4.36, 8.29, 53.01], [0.1, 0.38, 52.81], [-3.48, 3.76, 52.55], [-5.49, 11.07, 51.98], [-1.44, 8.19, 52.11], [-5.93, 9.19, 51.95], [-1.9, 6.21, 51.58], [-5.11, 4.67, 51.56], [-3.01, 8.69, 51.22], [-6.31, 7.26, 51.31], [0.83, 5.41, 50.91], [-4.28, 11.43, 50.59], [-0.28, 8.03, 50.62], [-3.72, 6.79, 50.59], [-0.69, 6.14, 49.79], [-4.07, 4.89, 49.82], [-0.05, 1.55, 49.72], [-5.26, 7.54, 49.51], [1.93, 5.75, 49.1], [-1.39, 4.31, 49.1], [-1.81, 2.15, 48.88], [-2.46, 6.74, 48.76], [1.56, 3.82, 48.55], [-3.17, 4.82, 48.18], [-6.41, 8.17, 48.18], [-3.4, 3.0, 47.81], [-7.12, 6.25, 47.59], [-0.03, 4.67, 47.48], [-0.44, 2.5, 47.26], [-1.17, 7.25, 47.23], [-4.35, 5.43, 46.87], [-1.78, 5.27, 46.64], [-5.47, 8.1, 46.56], [1.45, 6.83, 46.55], [-5.87, 6.16, 45.78], [1.06, 4.9, 45.78], [-2.64, 7.73, 45.7], [-0.07, 7.56, 45.45], [-3.24, 5.75, 45.1], [-3.97, 10.5, 45.07], [-4.39, 8.33, 44.85], [0.12, 0.57, 44.74], [-3.6, 3.82, 44.52], [2.0, 4.82, 44.16], [-1.25, 8.17, 44.15], [-5.98, 9.18, 43.79], [-1.96, 6.25, 43.57], [-5.19, 4.67, 43.46], [-3.03, 8.67, 43.23], [-6.34, 7.25, 43.21], [0.82, 5.43, 42.85], [-4.36, 11.45, 42.61], [-0.31, 8.1, 42.53], [-3.71, 6.83, 42.53], [-0.7, 6.16, 41.76], [-4.11, 4.9, 41.75], [-0.05, 1.55, 41.67], [-5.24, 7.56, 41.43], [1.92, 5.75, 41.08], [-1.39, 4.32, 41.05], [-1.8, 2.15, 40.83], [-2.46, 6.75, 40.72], [1.56, 3.82, 40.5], [-3.17, 4.82, 40.13], [-6.41, 8.17, 40.13], [-3.4, 3.0, 39.77], [-7.12, 6.25, 39.54], [-0.03, 4.67, 39.43], [-0.44, 2.5, 39.21], [-1.17, 7.25, 39.18], [-4.35, 5.43, 38.82], [-1.78, 5.27, 38.59], [-5.47, 8.1, 38.51], [1.45, 6.83, 38.5], [-5.87, 6.16, 37.73], [1.06, 4.9, 37.73], [-2.64, 7.73, 37.65], [-0.07, 7.56, 37.41], [-3.24, 5.75, 37.06], [-3.97, 10.5, 37.03], [-4.39, 8.33, 36.8], [0.12, 0.57, 36.69], [-3.6, 3.82, 36.47], [2.0, 4.82, 36.11], [-1.25, 8.17, 36.1], [-6.0, 9.19, 35.76], [-1.95, 6.26, 35.52], [-5.2, 4.67, 35.41], [-3.03, 8.68, 35.19], [-6.36, 7.27, 35.15], [0.78, 5.48, 34.84], [-4.37, 11.44, 34.58], [-0.32, 8.14, 34.47], [-3.74, 6.85, 34.49], [-0.71, 6.22, 33.74], [-4.11, 4.96, 33.67], [-0.18, 1.52, 33.72], [-5.28, 7.55, 33.42], [1.93, 5.76, 33.04], [-1.4, 4.3, 33.08], [-1.82, 2.08, 32.77], [-2.47, 6.8, 32.69], [1.53, 3.83, 32.53], [-2.98, 4.71, 32.2], [-6.29, 8.15, 31.92], [-3.53, 3.0, 31.74], [-7.12, 6.3, 31.52], [0.07, 4.68, 31.44], [-0.44, 2.52, 31.21], [-1.58, 7.35, 30.92], [-1.89, 5.38, 30.69], [-0.76, 0.69, 30.15], [1.1, 5.1, 29.82], [-0.02, 7.48, 29.87]], "largest_force_eV_per_A": 0.13}, "notes_on_the_results": {"warnings": ["The slab of BiO₂ carries a field, by which its levels are put 0.33 eV higher at the interface than in its middle. The values are less sure for that.", "Alone, the slab of BiO₂ has states deep in its gap, as a face that isn't fully reconstructed does. Its bare levels, the dipole and the work may therefore be far from a real surface's, and so may the line-up where the crystals hardly bond.", "TiNb₃O₆'s bare levels, and so the dipole, are those of its partly filled plane, and may be far from a real surface's. So may the line-up, where the crystals hardly bond.", "The crystals have begun to react or mix, and the values include that. These atoms have lost at least half of their shortest bonds to their own crystal, and are bonded to the other: 1 O of BiO₂ (from Bi to Nb).", "Alone, the slab of BiO₂ has rearranged, moving an atom of O by 2.6 Å. Its bare levels are that slab's, and the work is measured against it."]}, "run_times": ["structure search with the learned potential PET-MAD and D3 (216 atoms): 902 s on 16 vCPUs (AMD EPYC).", "r²SCAN+rVV10 potentials and edges of a bulk crystal in our DFT code, 2 runs (12 to 20 atoms): 7 to 20 s each on 16 vCPUs (AMD EPYC).", "HSE06 band edges of a bulk crystal in our DFT code (12 atoms): 13 s on 16 vCPUs (AMD EPYC).", "HSE06 band edges of a bulk crystal in our DFT code (20 atoms): 40 s on 60 vCPUs (AMD EPYC).", "r²SCAN+rVV10 relaxation of a slab in our DFT code, 5 runs (96 to 216 atoms): 246 to 3,056 s each on 16 vCPUs (AMD EPYC, Intel Xeon).", "r²SCAN+rVV10 single point of a slab in our DFT code, 5 runs (96 to 216 atoms): 66 to 484 s each on 16 vCPUs (Intel Xeon)."]}